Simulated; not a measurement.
{"formula": "FrAgF5", "space_group": "Immm", "property": "band gap", "method": {"name": "HSE06, without phonons or spin–orbit coupling, but for the values that name the coupling", "program": "dft", "known_error": "We have no test on such magnets, and in our tests on 44 magnetic insulators of 3d metals HSE06 missed the measured gap by 0.7 eV on average."}, "notes": ["Whether the gap is direct is judged in the zone of the magnetic cell, which is twice as large as the crystal's primitive cell and folds its bands.", "That is with the moments along c, and is only an estimate, since a magnet's band edges may be other states in the two methods.", "The remaining notes are on the crystal's structure and ground state.", "Nearly all the compounds of Fr from which the hull is built are copies of like elements' compounds, so a missing competing phase is likelier than usual.", "r²SCAN can choose the wrong magnetic order, or give one to a crystal that really has none."], "values": {"band_gap_eV": 1.36, "gap_type": "indirect", "least_direct_gap_eV": 1.43, "band_gap_with_spin_orbit_eV": 1.34, "sizes_of_the_largest_moments_within_atomic_spheres_μB": {"Ag": 0.29}}, "structure": {"cell": {"a": 4.214, "b": 7.031, "c": 8.777}, "sites": [["Fr", "2a", 0, 0, 0], ["Ag", "2c", 0.5, 0.5, 0], ["F", "2d", 0.5, 0, 0.5], ["F", "8l", 0, 0.1947, 0.3485]], "relaxed_in": "r²SCAN", "starting_structure": "a guess, made by putting other elements into another crystal's structure, with its cell estimated from like compounds, by learned potentials and a fit to DFT's volumes"}, "ground_state": {"method": "r²SCAN", "program": "dft", "energy_above_hull_meV_per_atom": 1, "band_gap_eV": 0.15, "band_gap_with_spin_orbit_eV": 0.13, "magnetic_order": "antiferromagnetic"}, "notes_on_the_results": {"notes": ["The gap with spin–orbit coupling is HSE06's, less the 0.02 eV that the coupling takes from the gap in r²SCAN on this structure.", "The coupling changes the ground state's gap by at most a third, and on average narrows its direct gaps by under a third of the least one, so the bands are taken not to be inverted by it.", "The remaining notes are on the crystal's structure and ground state.", "The crystal's relaxation began in space group C2/m with 7 atoms in the primitive cell, and ended within 0.03 Å of the higher symmetry of space group Immm."]}, "run_times": {"this_property": ["HSE06 single point with band energies, 2 runs (14 atoms, 36 k-points, spin-polarised): 45 s (bands at 7 k-points) and 56 s (bands at 6 k-points) on 32 vCPUs (Intel Xeon)."]}}